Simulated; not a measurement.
{"material": "Fdd2 Sr₃As₄(010) on Pm-3m SrTiO₃(110)", "family": "junctions of semiconductors and insulators", "design": {"substrate": "SrTiO3", "film": "Sr3As4", "fit": 1}, "method": "One abrupt interface between two stoichiometric slabs in vacuum, at 0 K, with the film strained to the substrate. Indices are on the axes of each space group's standard setting. Each crystal was relaxed beforehand in r²SCAN+rVV10 in VASP. The learned potential PET-MAD ranked its faces and endings, and with D3 chose the arrangement, and but for magnetic metals and some other magnets set the film's thinning and inner displacements and each slab's far face, which DFT holds as they are. r²SCAN+rVV10 in our DFT code (PAW, 480 eV, dipole correction) relaxed up to 6 Å on each side of the interface, and the same atoms of each slab alone, for up to three pairs of endings. The values are those of the pair with the highest work of separation less the cost of its two cuts, which is the potential's less what the bare slabs gain in DFT. Band edges are those of the unstrained bulk crystals in HSE06, plus any spin–orbit shift from r²SCAN in VASP, lined up by the atoms' potentials in each slab's middle, and followed to the interface along any field there.", "check_against_measurements": {"summary": "The valence offsets were compared with published measurements on 103 pairs, whatever face was measured, and the conduction offsets on 40, many of them derived from measured gaps. They were 0.91 and 0.93 eV off (root mean square). Half of the valence offsets were within 0.38 eV, but 19 missed by over 1 eV, and the worst by 3.9 eV. Sorted afterwards, those with a face that is said to be made neutral by a partly filled plane, or with a warning of a field, did no better than predicting no change, and those with a gap of over 6 eV were about 1.2 eV off. The work and the dipole are unchecked. About a fifth of the library was added after this comparison: most of its magnets, ordered alloys and semimetals, every crystal of over 24 atoms, and those with Pr, Nd or a noble gas.", "properties": {"valence offset": {"bar": "missed, with a mean error in a change of 0.92 eV, against a bar of 0.35 and 1.76 for predicting no change", "least_change_taken_as_resolved": "0.95 eV"}, "conduction offset": {"bar": "missed, with a mean error in a change of 0.70 eV, against a bar of 0.35 and 1.42 for predicting no change", "least_change_taken_as_resolved": "0.95 eV"}}}, "known_limit": "Our DFT code often warns that a k-mesh, which is shifted off Γ, lacks the crystal's symmetry. For 107 bulk crystals with that warning, the HSE06 gaps were within 0.1 eV of VASP's. Its effect on the slabs is untested.", "warnings": ["Nothing tests how far the two crystals would react in time, or whether this interface could be grown. Other faces, endings or oxygen contents can give very different values."], "caution": "Some of these results are doubtful; see the notes after them.", "substrate": {"formula": "SrTiO3", "space_group": "Pm-3m", "lattice_lengths_A": [3.902, 3.902, 3.902], "face": "(110)", "cells_in_the_ending": 1, "outer_planes_before_relaxing": "O, SrTiO at 1.4 Å, O₂ at 2.8 Å (the cut goes through a plane of O₂, and leaves it partly filled, with O)", "on_the_relaxed_bare_face": "each element's outermost atom lies at a depth of 0.0 Å for O, 1.0 Å for Ti and 1.0 Å for Sr", "hse06_gap_eV": 3.34, "r2scan_rvv10_gap_without_spin_orbit_coupling_eV": 2.27, "spin_orbit_coupling_included": true, "bare_ionisation_energy_eV": 7.16, "bare_electron_affinity_eV": 3.82}, "film": {"formula": "Sr3As4", "space_group": "Fdd2", "lattice_lengths_A": [14.872, 17.891, 5.984], "face": "(010)", "cells_in_the_ending": 1, "outer_planes_before_relaxing": "SrAs, SrAs₂ at 1.5 Å, SrAs at 2.9 Å", "on_the_relaxed_bare_face": "each element's outermost atom lies at a depth of 0.0 Å for As and 0.0 Å for Sr", "note": "The lattice lengths are the unstrained crystal's, and the bare levels the strained film's.", "hse06_gap_eV": 1.13, "r2scan_rvv10_gap_without_spin_orbit_coupling_eV": 0.83, "spin_orbit_coupling_included": true, "bare_ionisation_energy_eV": 3.76, "bare_electron_affinity_eV": 2.63}, "fit": "2 cells of Sr₃As₄(010) on 4 of SrTiO₃(110), with [10-1] along [001], in 86.1 Å² and 210 atoms; the film is strained by +0.7% and −3.9% in the plane and +1.3% along its normal", "values": {"valence_offset_eV": 3.0, "conduction_offset_eV": 0.8, "work_of_separation_J_per_m2": 1.11, "shortest_distance_across_A": 2.28, "interface_dipole_eV": -0.39, "alignment": "staggered (type II), with the lower conduction edge in SrTiO₃ and the higher valence edge in Sr₃As₄"}, "standard_errors": {"valence_offset_eV": 0.2, "conduction_offset_eV": 0.2, "interface_dipole_eV": 0.2}, "definitions": {"valence_offset_eV": "The film's valence edge less the substrate's.", "conduction_offset_eV": "The film's conduction edge less the substrate's.", "work_of_separation_J_per_m2": "The energy to part the interface into two relaxed slabs, with the film still strained.", "shortest_distance_across_A": "The shortest distance between an atom of the substrate and one of the film.", "interface_dipole_eV": "How far joining raises the film's levels against the substrate's, from where a common vacuum level puts them.", "standard_errors": "Rough allowances for tied endings, a field in a slab, charge in r²SCAN's bands or a semimetal's gap on the k-mesh. They aren't statistical, and leave out the method's own error."}, "search": ["the learned potential PET-MAD, with D3's dispersion, relaxed 32 placings, and has a work of separation of 1.24 J/m² for this one", "SrTiO₃ ends, before relaxing and in one cell of its face, in O, SrTiO at 1.4 Å, O₂ at 2.8 Å (the cut goes through a plane of O₂, and leaves it partly filled, with O)", "Sr₃As₄ ends, before relaxing and in one cell of its face, in SrAs, SrAs₂ at 1.5 Å, SrAs at 2.9 Å"], "other_endings": [], "bonding": "shortest distance across 2.28 Å (Sr–O, the film's atom first); contacts within 1.17 times their covalent radii and 0.7 Å of both atoms' shortest: Sr–O 8.1 per nm² at 2.28–2.73 Å, As–Ti 1.2 per nm² at 2.94 Å, As–Sr 3.5 per nm² at 3.12–3.43 Å", "structure": {"cell_A": [[-7.804, 0.0, 0.0], [-3.902, -11.036, 0.0], [0.0, 0.0, 56.0]], "symbols": "O Sr Ti O O O Sr Ti O O O Sr Ti O O O Sr Ti O O O Sr Ti O O O Sr Ti O O O Sr Ti O O O Sr Ti O O O Sr Ti O O O Sr Ti O O O Sr Ti O O O Sr Ti O O O Sr Ti O O O Sr Ti O O O Sr Ti O O O Sr Ti O O O Sr Ti O O O Sr Ti O O O Sr Ti O O O Sr Ti O O O Sr Ti O O O Sr Ti O O O Sr Ti O O O Sr Ti O O O Sr Ti O O O Sr Ti O O O Sr Ti O O O Sr Ti O O Sr As As Sr As As Sr Sr As As Sr As As Sr Sr As As Sr As As Sr Sr As As Sr As As Sr Sr As As Sr As As Sr Sr As As Sr As As Sr Sr As As Sr As As Sr Sr As As Sr As As Sr Sr As As Sr As As Sr Sr As As Sr As As Sr", "substrate_atoms": 140, "positions_from_the_learned_potential_A": [[-5.85, -1.08, 7.39], [-7.8, -5.44, 8.48], [-5.85, -2.48, 8.42], [-7.8, -2.92, 8.3], [-5.85, -4.32, 9.71], [-5.85, -1.55, 9.97], [-7.8, -2.72, 11.25], [-5.85, -5.45, 11.2], [-7.8, -5.54, 11.21], [-5.85, -1.38, 12.59], [-5.85, -4.14, 12.59], [-7.8, -5.52, 13.97], [-5.85, -2.76, 13.97], [-7.8, -2.76, 13.97], [-5.85, -4.14, 15.35], [-5.85, -1.38, 15.35], [-7.8, -2.76, 16.73], [-5.85, -5.52, 16.73], [-7.8, -5.52, 16.73], [-5.85, -1.38, 18.11], [-5.85, -4.14, 18.11], [-7.8, -5.52, 19.49], [-5.85, -2.76, 19.49], [-7.8, -2.76, 19.49], [-5.86, -4.11, 20.97], [-5.83, -1.33, 20.8], [-7.87, -2.75, 22.15], [-5.85, -5.51, 22.21], [-7.8, -5.6, 22.29], [-5.98, -1.62, 23.37], [-5.85, -4.45, 23.84], [-7.83, -5.51, 24.93], [-5.89, -2.71, 24.78], [-7.83, -3.03, 25.04], [-5.87, -1.46, 26.06], [-1.95, -1.08, 7.39], [-3.9, -5.44, 8.48], [-1.95, -2.48, 8.42], [-3.9, -2.92, 8.3], [-1.95, -4.32, 9.71], [-1.95, -1.55, 9.97], [-3.9, -2.72, 11.25], [-1.95, -5.45, 11.2], [-3.9, -5.54, 11.21], [-1.95, -1.38, 12.59], [-1.95, -4.14, 12.59], [-3.9, -5.52, 13.97], [-1.95, -2.76, 13.97], [-3.9, -2.76, 13.97], [-1.95, -4.14, 15.35], [-1.95, -1.38, 15.35], [-3.9, -2.76, 16.73], [-1.95, -5.52, 16.73], [-3.9, -5.52, 16.73], [-1.95, -1.38, 18.11], [-1.95, -4.14, 18.11], [-3.9, -5.52, 19.49], [-1.95, -2.76, 19.49], [-3.9, -2.76, 19.49], [-1.94, -4.13, 20.94], [-1.97, -1.35, 20.86], [-3.87, -2.71, 22.17], [-9.75, -5.52, 22.25], [-3.9, -5.57, 22.25], [-1.85, -1.57, 23.52], [-1.95, -4.38, 23.77], [-3.86, -5.51, 24.84], [-1.96, -2.64, 24.99], [-3.91, -2.83, 24.79], [-1.9, -1.3, 26.21], [-5.85, -6.6, 7.39], [-7.8, -10.96, 8.48], [-5.85, -8.0, 8.42], [-7.8, -8.43, 8.3], [-5.85, -9.83, 9.71], [-5.85, -7.07, 9.97], [-7.8, -8.24, 11.25], [-5.85, -10.97, 11.2], [-3.9, -0.02, 11.21], [-5.85, -6.9, 12.59], [-5.85, -9.66, 12.59], [-3.9, 0.0, 13.97], [-5.85, -8.28, 13.97], [-7.8, -8.28, 13.97], [-5.85, -9.66, 15.35], [-5.85, -6.9, 15.35], [-7.8, -8.28, 16.73], [-1.95, 0.0, 16.73], [-3.9, 0.0, 16.73], [-5.85, -6.9, 18.11], [-5.85, -9.66, 18.11], [-3.9, 0.0, 19.49], [-5.85, -8.28, 19.49], [-7.8, -8.28, 19.49], [-5.89, -9.61, 20.99], [-5.85, -6.87, 20.85], [-7.83, -8.29, 22.22], [-5.86, -11.0, 22.3], [-3.89, -0.05, 22.37], [-5.81, -7.12, 23.55], [-5.79, -9.89, 23.9], [-3.93, -0.04, 25.14], [-5.85, -8.17, 24.99], [-7.77, -8.51, 25.08], [-5.98, -6.89, 26.31], [-9.75, -6.6, 7.39], [-3.9, -10.96, 8.48], [-9.75, -8.0, 8.42], [-3.9, -8.43, 8.3], [-9.75, -9.83, 9.71], [-9.76, -7.07, 9.97], [-3.9, -8.24, 11.25], [-9.75, -10.97, 11.2], [-7.8, -0.02, 11.21], [-9.76, -6.9, 12.59], [-9.76, -9.66, 12.59], [0.0, 0.0, 13.97], [-9.76, -8.28, 13.97], [-3.9, -8.28, 13.97], [-9.76, -9.66, 15.35], [-9.76, -6.9, 15.35], [-3.9, -8.28, 16.73], [-5.85, 0.0, 16.73], [0.0, 0.0, 16.73], [-9.76, -6.9, 18.11], [-9.76, -9.66, 18.11], [0.0, 0.0, 19.49], [-9.76, -8.28, 19.49], [-3.9, -8.28, 19.49], [-9.72, -9.62, 20.96], [-9.75, -6.89, 20.85], [-3.88, -8.29, 22.2], [-9.78, -11.0, 22.26], [-3.9, -11.02, 22.21], [-9.78, -7.14, 23.56], [-9.8, -9.91, 23.83], [-7.77, -0.03, 25.12], [-9.7, -8.21, 25.09], [-3.91, -8.4, 25.3], [-9.6, -6.81, 26.21], [-11.02, -10.37, 48.57], [-5.2, -7.96, 48.61], [-8.12, -10.68, 47.35], [-7.89, -7.48, 47.03], [-5.8, -9.79, 47.06], [-9.76, -9.7, 45.76], [-6.02, -1.85, 45.68], [-7.06, -10.1, 44.13], [-0.98, -1.38, 44.06], [-4.76, -1.55, 42.72], [-10.87, -10.28, 42.67], [-5.17, -7.98, 42.63], [-8.18, -10.67, 41.21], [-2.06, -1.88, 41.12], [-5.96, -1.87, 39.65], [-4.28, -10.67, 39.57], [-9.07, -7.97, 38.14], [-6.97, -10.27, 38.1], [-0.86, -1.54, 38.06], [-4.88, -1.37, 36.68], [-10.94, -10.09, 36.63], [-2.15, -1.82, 35.09], [-5.86, -9.66, 35.03], [-9.64, -9.82, 33.66], [-4.04, -7.52, 33.61], [-4.2, -10.74, 33.57], [-9.15, -7.92, 32.21], [-6.92, -10.11, 31.96], [-10.81, -10.02, 30.59], [-5.35, -7.83, 30.42], [-7.95, -10.59, 28.99], [-7.78, -7.4, 28.04], [-5.67, -9.67, 28.81], [-9.84, -9.77, 27.66], [-5.61, -1.96, 28.26], [-5.16, -4.85, 48.57], [-7.16, -2.44, 48.61], [-2.27, -5.17, 47.35], [-2.04, -1.96, 47.03], [-7.75, -4.27, 47.06], [-3.9, -4.18, 45.76], [-4.07, -7.36, 45.68], [-9.01, -4.58, 44.13], [-6.83, -6.9, 44.06], [-2.81, -7.06, 42.72], [-5.02, -4.76, 42.67], [-7.13, -2.46, 42.63], [-2.32, -5.15, 41.21], [-7.91, -7.4, 41.12], [-4.01, -7.39, 39.65], [-6.23, -5.15, 39.57], [-3.22, -2.45, 38.14], [-8.92, -4.75, 38.1], [-6.71, -7.06, 38.06], [-2.93, -6.89, 36.68], [-5.08, -4.58, 36.63], [-8.01, -7.34, 35.09], [-7.81, -4.14, 35.03], [-3.79, -4.3, 33.66], [-5.99, -2.0, 33.61], [-6.15, -5.22, 33.57], [-3.29, -2.41, 32.17], [-8.87, -4.65, 32.09], [-4.9, -4.71, 30.62], [-7.34, -2.32, 30.73], [-2.02, -5.26, 29.25], [-1.8, -1.83, 28.6], [-7.6, -4.22, 29.11], [-3.49, -4.15, 27.66], [-3.87, -7.28, 27.66]], "relaxed_positions_A": [[-5.85, -1.08, 7.39], [-7.8, -5.44, 8.48], [-5.85, -2.48, 8.42], [-7.8, -2.92, 8.3], [-5.85, -4.32, 9.71], [-5.85, -1.55, 9.97], [-7.8, -2.72, 11.25], [-5.85, -5.45, 11.2], [-7.8, -5.54, 11.21], [-5.85, -1.38, 12.59], [-5.85, -4.14, 12.59], [-7.8, -5.52, 13.97], [-5.85, -2.76, 13.97], [-7.8, -2.76, 13.97], [-5.85, -4.14, 15.35], [-5.85, -1.38, 15.35], [-7.8, -2.76, 16.73], [-5.85, -5.52, 16.73], [-7.8, -5.52, 16.73], [-5.85, -1.38, 18.11], [-5.85, -4.14, 18.11], [-7.8, -5.52, 19.49], [-5.85, -2.76, 19.49], [-7.8, -2.76, 19.49], [-5.87, -4.11, 20.95], [-5.83, -1.33, 20.78], [-7.87, -2.76, 22.17], [-5.85, -5.51, 22.21], [-7.8, -5.6, 22.27], [-5.98, -1.63, 23.35], [-5.85, -4.45, 23.82], [-7.83, -5.51, 24.93], [-5.86, -2.7, 24.77], [-7.84, -3.03, 25.0], [-5.89, -1.44, 26.03], [-1.95, -1.08, 7.39], [-3.9, -5.44, 8.48], [-1.95, -2.48, 8.42], [-3.9, -2.92, 8.3], [-1.95, -4.32, 9.71], [-1.95, -1.55, 9.97], [-3.9, -2.72, 11.25], [-1.95, -5.45, 11.2], [-3.9, -5.54, 11.21], [-1.95, -1.38, 12.59], [-1.95, -4.14, 12.59], [-3.9, -5.52, 13.97], [-1.95, -2.76, 13.97], [-3.9, -2.76, 13.97], [-1.95, -4.14, 15.35], [-1.95, -1.38, 15.35], [-3.9, -2.76, 16.73], [-1.95, -5.52, 16.73], [-3.9, -5.52, 16.73], [-1.95, -1.38, 18.11], [-1.95, -4.14, 18.11], [-3.9, -5.52, 19.49], [-1.95, -2.76, 19.49], [-3.9, -2.76, 19.49], [-1.94, -4.14, 20.92], [-1.97, -1.37, 20.85], [-3.86, -2.71, 22.18], [-9.75, -5.53, 22.25], [-3.91, -5.57, 22.22], [-1.87, -1.56, 23.51], [-1.96, -4.38, 23.74], [-3.85, -5.51, 24.83], [-1.94, -2.63, 25.01], [-3.93, -2.82, 24.77], [-1.88, -1.3, 26.21], [-5.85, -6.6, 7.39], [-7.8, -10.96, 8.48], [-5.85, -8.0, 8.42], [-7.8, -8.43, 8.3], [-5.85, -9.83, 9.71], [-5.85, -7.07, 9.97], [-7.8, -8.24, 11.25], [-5.85, -10.97, 11.2], [-3.9, -0.02, 11.21], [-5.85, -6.9, 12.59], [-5.85, -9.66, 12.59], [-3.9, 0.0, 13.97], [-5.85, -8.28, 13.97], [-7.8, -8.28, 13.97], [-5.85, -9.66, 15.35], [-5.85, -6.9, 15.35], [-7.8, -8.28, 16.73], [-1.95, 0.0, 16.73], [-3.9, 0.0, 16.73], [-5.85, -6.9, 18.11], [-5.85, -9.66, 18.11], [-3.9, 0.0, 19.49], [-5.85, -8.28, 19.49], [-7.8, -8.28, 19.49], [-5.89, -9.61, 20.97], [-5.86, -6.87, 20.83], [-7.82, -8.3, 22.24], [-5.84, -11.01, 22.32], [-3.9, -0.04, 22.34], [-5.81, -7.11, 23.53], [-5.79, -9.89, 23.88], [-3.92, -0.03, 25.19], [-5.85, -8.15, 24.99], [-7.78, -8.5, 25.04], [-6.0, -6.86, 26.28], [-9.75, -6.6, 7.39], [-3.9, -10.96, 8.48], [-9.75, -8.0, 8.42], [-3.9, -8.43, 8.3], [-9.75, -9.83, 9.71], [-9.76, -7.07, 9.97], [-3.9, -8.24, 11.25], [-9.75, -10.97, 11.2], [-7.8, -0.02, 11.21], [-9.76, -6.9, 12.59], [-9.76, -9.66, 12.59], [0.0, 0.0, 13.97], [-9.76, -8.28, 13.97], [-3.9, -8.28, 13.97], [-9.76, -9.66, 15.35], [-9.76, -6.9, 15.35], [-3.9, -8.28, 16.73], [-5.85, 0.0, 16.73], [0.0, 0.0, 16.73], [-9.76, -6.9, 18.11], [-9.76, -9.66, 18.11], [0.0, 0.0, 19.49], [-9.76, -8.28, 19.49], [-3.9, -8.28, 19.49], [-9.73, -9.62, 20.94], [-9.75, -6.89, 20.83], [-3.87, -8.31, 22.22], [-9.76, -11.0, 22.27], [-3.91, -11.03, 22.19], [-9.79, -7.13, 23.53], [-9.81, -9.9, 23.8], [-7.76, -0.01, 25.15], [-9.69, -8.2, 25.1], [-3.92, -8.37, 25.27], [-9.6, -6.78, 26.19], [-11.0, -10.34, 48.55], [-5.19, -7.93, 48.59], [-8.1, -10.65, 47.33], [-7.88, -7.45, 47.01], [-5.79, -9.76, 47.04], [-9.74, -9.67, 45.74], [-6.0, -1.81, 45.66], [-7.04, -10.07, 44.12], [-0.96, -1.35, 44.04], [-4.75, -1.51, 42.7], [-10.86, -10.24, 42.65], [-5.16, -7.95, 42.61], [-8.16, -10.64, 41.19], [-2.05, -1.85, 41.1], [-5.94, -1.84, 39.63], [-4.26, -10.64, 39.55], [-9.06, -7.94, 38.12], [-6.95, -10.24, 38.08], [-0.84, -1.51, 38.04], [-4.86, -1.34, 36.67], [-10.92, -10.06, 36.61], [-2.14, -1.79, 35.07], [-5.84, -9.63, 35.01], [-9.62, -9.79, 33.64], [-4.03, -7.49, 33.6], [-4.18, -10.71, 33.56], [-9.12, -7.88, 32.16], [-6.9, -10.08, 31.95], [-10.77, -9.99, 30.59], [-5.31, -7.84, 30.37], [-7.93, -10.56, 28.91], [-7.77, -7.37, 28.12], [-5.64, -9.66, 28.73], [-9.84, -9.73, 27.61], [-5.63, -1.92, 28.24], [-5.15, -4.82, 48.55], [-7.14, -2.41, 48.59], [-2.25, -5.13, 47.33], [-2.03, -1.93, 47.01], [-7.74, -4.24, 47.04], [-3.89, -4.15, 45.74], [-4.05, -7.33, 45.66], [-9.0, -4.55, 44.12], [-6.82, -6.86, 44.04], [-2.8, -7.03, 42.7], [-5.0, -4.73, 42.65], [-7.11, -2.43, 42.61], [-2.31, -5.12, 41.19], [-7.9, -7.37, 41.1], [-3.99, -7.36, 39.63], [-6.21, -5.12, 39.55], [-3.21, -2.42, 38.12], [-8.9, -4.72, 38.08], [-6.7, -7.02, 38.04], [-2.91, -6.86, 36.67], [-5.07, -4.55, 36.61], [-7.99, -7.31, 35.07], [-7.79, -4.11, 35.01], [-3.77, -4.27, 33.64], [-5.98, -1.97, 33.6], [-6.14, -5.19, 33.56], [-3.27, -2.37, 32.13], [-8.86, -4.63, 32.08], [-4.9, -4.66, 30.64], [-7.3, -2.32, 30.71], [-2.06, -5.21, 29.23], [-1.83, -1.84, 28.66], [-7.62, -4.2, 29.06], [-3.5, -4.11, 27.59], [-3.88, -7.25, 27.66]], "largest_force_eV_per_A": 0.037}, "notes_on_the_results": {"warnings": ["SrTiO₃'s bare levels, and so the dipole, are those of its partly filled plane, and may be far from a real surface's. So may the line-up, where the crystals hardly bond.", "In r²SCAN's narrower gaps the two crystals' bands overlap, so charge that passes between them may make the offsets too small."]}, "run_times": ["structure search with the learned potential PET-MAD and D3 (210 atoms): 553 s on 16 vCPUs (AMD EPYC).", "r²SCAN+rVV10 potentials and edges of a bulk crystal in our DFT code, 2 runs (5 to 14 atoms): 4 to 22 s each on 16 vCPUs (AMD EPYC).", "HSE06 band edges of a bulk crystal in our DFT code, 2 runs (5 to 14 atoms): 5 to 25 s each on 16 vCPUs (AMD EPYC, Intel Xeon).", "r²SCAN+rVV10 relaxation of a slab in our DFT code, 3 runs (70 to 210 atoms): 62 to 644 s each on 16 vCPUs (AMD EPYC).", "r²SCAN+rVV10 single point of a slab in our DFT code, 3 runs (70 to 210 atoms): 88 to 538 s each on 16 vCPUs (AMD EPYC, Intel Xeon)."]}